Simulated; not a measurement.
{"series": "Co clusters on TiN(111), with a full layer of O in the places of the next N, and H on one O in three", "what_changes": "the number of atoms", "about": "These values are gathered from the members' own records, and the series may have further members that aren't given here. A pair of members is compared in the methods that have both. The methods disagree on it if two put it in opposite orders, each by more than any stated margin, and it's otherwise too close to tell if one is within that margin. Signs are counted likewise. A percentage is null where the mean size is within the margin. Agreement between methods doesn't show that they're right.", "quantities": [{"quantity": "heaped less flat, for the whole cluster (positive if flat is lower), in eV", "methods_and_checks": ["Slab DFT in our DFT code, on the lowest flat and heaped clusters that a search with learned potentials and DFT found. Each semilocal method relaxed those, and any hybrid's or VASP's values are single points. A positive binding is a gain. One that breaks or much stretches a bond of the slab counts as reacted, and is used only where no other was found, or where most clusters react. A cluster is heaped if an atom sits on top of others, or stands over 1.2 Å above one and clearly further from the slab, so an upright one counts. Any other is called flat, and can be tilted, puckered or even three-dimensional. Either may be a saddle. This method missed our own marks against measurements. In r²SCAN+rVV10, dimers' binding on metals had a median error of 47% (0.09 eV; always guessing the measured median gives 34%), too strong in 6 of 14, with the right sign in 10 of 11 changes over 0.1 eV. Lone atoms' binding, nearly all on metals, had a median error of 26% (0.53 eV; always guessing the measured median gives 15%), too strong in 21 of 26, with the right sign in 48 of 62 changes over 0.1 eV. Whether the flat cluster of six is the lower gave the observed wetting in 50 of 59 pairs, and wrongly said 'wets' in 9 and 'does not wet' in 0, while guessing that metals alone are wetted gets 50. No nitride, silica or passivated face was among these. The search can miss a form's lowest cluster, and the slab, its mesh or a sheet's cell can be too small. A search of twice the effort from another seed, on 25 random pairs whose surface mostly stays intact, ended over 0.1 eV lower for 8 of 129 structures and as much higher for 1 (by at most 1.2 eV, or 11% of that one's binding against free atoms). It found 6 forms that the first hadn't, and missed 3. With a denser mesh (and a metal one layer thicker) or a wider sheet, the binding per atom of 12 clusters of four against free atoms moved by at most 0.09 eV (2%). Heaped less flat moved by at most 0.11 eV (10% of its mean size), but for one case whose new search missed the lowest heap, by 2.0 eV."], "members": [{"member": "2 atoms", "note": "A reacted structure lies 1.9 eV lower in r²SCAN+rVV10. Its own record lists doubts.", "r²SCAN+rVV10": 0.15, "RPBE": -0.01}, {"member": "3 atoms", "note": "A reacted structure lies 2.5 eV lower in r²SCAN+rVV10. Its own record lists doubts.", "r²SCAN+rVV10": -0.53, "RPBE": -0.59}, {"member": "4 atoms", "note": "A reacted structure lies 2.6 eV lower in r²SCAN+rVV10. Its own record lists doubts.", "r²SCAN+rVV10": -1.11, "RPBE": -1.36}, {"member": "5 atoms", "note": "Its flat form's atoms differ in height by 1.1 Å, so that form isn't a level layer. A reacted structure lies 1.5 eV lower in r²SCAN+rVV10. Its own record lists doubts.", "r²SCAN+rVV10": -0.07, "RPBE": -0.66}, {"member": "6 atoms", "note": "Its flat form's atoms differ in height by 1.0 Å, so that form isn't a level layer. A reacted structure lies 2.2 eV lower in r²SCAN+rVV10. Its own record lists doubts.", "r²SCAN+rVV10": -1.3}], "agreement": {"margin": 0.05, "RPBE against r²SCAN+rVV10": {"on_each_member's_sign": {"agree": 3, "disagree": 0, "too_close_to_tell": 1}, "on_each_pair's_order": {"agree": 5, "disagree": 1}, "mean_difference": -0.265, "mean_absolute_difference_as_percent_of_the_mean_size": 57.0, "mean_absolute_difference_in_changes_between_members_as_percent_of_their_mean_size": 39.6}}}, {"quantity": "binding of the last atom, against a lone adatom, in eV", "methods_and_checks": ["Slab DFT in our DFT code, on the lowest flat and heaped clusters that a search with learned potentials and DFT found. Each semilocal method relaxed those, and any hybrid's or VASP's values are single points. A positive binding is a gain. One that breaks or much stretches a bond of the slab counts as reacted, and is used only where no other was found, or where most clusters react. A cluster is heaped if an atom sits on top of others, or stands over 1.2 Å above one and clearly further from the slab, so an upright one counts. Any other is called flat, and can be tilted, puckered or even three-dimensional. Either may be a saddle. This method missed our own marks against measurements. In r²SCAN+rVV10, dimers' binding on metals had a median error of 47% (0.09 eV; always guessing the measured median gives 34%), too strong in 6 of 14, with the right sign in 10 of 11 changes over 0.1 eV. Lone atoms' binding, nearly all on metals, had a median error of 26% (0.53 eV; always guessing the measured median gives 15%), too strong in 21 of 26, with the right sign in 48 of 62 changes over 0.1 eV. Whether the flat cluster of six is the lower gave the observed wetting in 50 of 59 pairs, and wrongly said 'wets' in 9 and 'does not wet' in 0, while guessing that metals alone are wetted gets 50. No nitride, silica or passivated face was among these. The search can miss a form's lowest cluster, and the slab, its mesh or a sheet's cell can be too small. A search of twice the effort from another seed, on 25 random pairs whose surface mostly stays intact, ended over 0.1 eV lower for 8 of 129 structures and as much higher for 1 (by at most 1.2 eV, or 11% of that one's binding against free atoms). It found 6 forms that the first hadn't, and missed 3. With a denser mesh (and a metal one layer thicker) or a wider sheet, the binding per atom of 12 clusters of four against free atoms moved by at most 0.09 eV (2%). Heaped less flat moved by at most 0.11 eV (10% of its mean size), but for one case whose new search missed the lowest heap, by 2.0 eV."], "members": [{"member": "2 atoms", "note": "A reacted structure lies 1.9 eV lower in r²SCAN+rVV10. Its own record lists doubts.", "r²SCAN+rVV10": 0.76, "RPBE": 1.24}, {"member": "3 atoms", "note": "A reacted structure lies 2.5 eV lower in r²SCAN+rVV10. Its own record lists doubts.", "r²SCAN+rVV10": 1.27, "RPBE": 1.5}, {"member": "4 atoms", "note": "A reacted structure lies 2.6 eV lower in r²SCAN+rVV10. Its own record lists doubts.", "r²SCAN+rVV10": 1.41, "RPBE": 1.63}, {"member": "5 atoms", "note": "Its flat form's atoms differ in height by 1.1 Å, so that form isn't a level layer. A reacted structure lies 1.5 eV lower in r²SCAN+rVV10. Its own record lists doubts.", "r²SCAN+rVV10": 1.51, "RPBE": 2.2}, {"member": "6 atoms", "note": "Its flat form's atoms differ in height by 1.0 Å, so that form isn't a level layer. A reacted structure lies 2.2 eV lower in r²SCAN+rVV10. Its own record lists doubts.", "r²SCAN+rVV10": 2.06, "RPBE": 2.39}], "agreement": {"margin": 0.05, "RPBE against r²SCAN+rVV10": {"on_each_member's_sign": {"agree": 5, "disagree": 0}, "on_each_pair's_order": {"agree": 10, "disagree": 0}, "mean_difference": 0.39, "mean_absolute_difference_as_percent_of_the_mean_size": 27.8, "mean_absolute_difference_in_changes_between_members_as_percent_of_their_mean_size": 41.9}}}, {"quantity": "energy per atom over the bulk metal, in eV", "methods_and_checks": ["Slab DFT in our DFT code, on the lowest flat and heaped clusters that a search with learned potentials and DFT found. Each semilocal method relaxed those, and any hybrid's or VASP's values are single points. A positive binding is a gain. One that breaks or much stretches a bond of the slab counts as reacted, and is used only where no other was found, or where most clusters react. A cluster is heaped if an atom sits on top of others, or stands over 1.2 Å above one and clearly further from the slab, so an upright one counts. Any other is called flat, and can be tilted, puckered or even three-dimensional. Either may be a saddle. This method missed our own marks against measurements. In r²SCAN+rVV10, dimers' binding on metals had a median error of 47% (0.09 eV; always guessing the measured median gives 34%), too strong in 6 of 14, with the right sign in 10 of 11 changes over 0.1 eV. Lone atoms' binding, nearly all on metals, had a median error of 26% (0.53 eV; always guessing the measured median gives 15%), too strong in 21 of 26, with the right sign in 48 of 62 changes over 0.1 eV. Whether the flat cluster of six is the lower gave the observed wetting in 50 of 59 pairs, and wrongly said 'wets' in 9 and 'does not wet' in 0, while guessing that metals alone are wetted gets 50. No nitride, silica or passivated face was among these. The search can miss a form's lowest cluster, and the slab, its mesh or a sheet's cell can be too small. A search of twice the effort from another seed, on 25 random pairs whose surface mostly stays intact, ended over 0.1 eV lower for 8 of 129 structures and as much higher for 1 (by at most 1.2 eV, or 11% of that one's binding against free atoms). It found 6 forms that the first hadn't, and missed 3. With a denser mesh (and a metal one layer thicker) or a wider sheet, the binding per atom of 12 clusters of four against free atoms moved by at most 0.09 eV (2%). Heaped less flat moved by at most 0.11 eV (10% of its mean size), but for one case whose new search missed the lowest heap, by 2.0 eV."], "members": [{"member": "2 atoms", "note": "A reacted structure lies 1.9 eV lower in r²SCAN+rVV10. Its own record lists doubts.", "r²SCAN+rVV10": 2.73, "RPBE": 2.67}, {"member": "3 atoms", "note": "A reacted structure lies 2.5 eV lower in r²SCAN+rVV10. Its own record lists doubts.", "r²SCAN+rVV10": 2.44, "RPBE": 2.38}, {"member": "4 atoms", "note": "A reacted structure lies 2.6 eV lower in r²SCAN+rVV10. Its own record lists doubts.", "r²SCAN+rVV10": 2.26, "RPBE": 2.2}, {"member": "5 atoms", "note": "Its flat form's atoms differ in height by 1.1 Å, so that form isn't a level layer. A reacted structure lies 1.5 eV lower in r²SCAN+rVV10. Its own record lists doubts.", "r²SCAN+rVV10": 2.12, "RPBE": 1.98}, {"member": "6 atoms", "note": "Its flat form's atoms differ in height by 1.0 Å, so that form isn't a level layer. A reacted structure lies 2.2 eV lower in r²SCAN+rVV10. Its own record lists doubts.", "r²SCAN+rVV10": 1.95, "RPBE": 1.8}], "agreement": {"margin": 0.04, "RPBE against r²SCAN+rVV10": {"on_each_member's_sign": {"agree": 5, "disagree": 0}, "on_each_pair's_order": {"agree": 10, "disagree": 0}, "mean_difference": -0.094, "mean_absolute_difference_as_percent_of_the_mean_size": 4.1, "mean_absolute_difference_in_changes_between_members_as_percent_of_their_mean_size": 13.8}}}]}